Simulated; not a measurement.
{"series": "Selective deposition: each precursor on a layer of IMe [1,3-dimethylimidazol-2-ylidene] on bare Ru(0001)", "what_changes": "the precursor", "about": "These values are gathered from the members' own records, and the series may have further members that aren't given here. A pair of members is compared in the methods that have both. The methods disagree on it if two put it in opposite orders, each by more than any stated margin, and it's otherwise too close to tell if one is within that margin. Signs are counted likewise. A percentage is null where the mean size is within the margin. Agreement between methods doesn't show that they're right.", "quantities": [{"quantity": "the whole precursor's adsorption energy on the full layer, in eV", "methods_and_checks": ["Plane-wave PAW DFT on slabs in the DFT code. Learned potentials proposed the structures, r²SCAN+rVV10 converged them, and any other method is a single point on those. Energies have no zero-point terms. Each member has the fastest of its searched reactions, by transition-state theory at 250 °C and 10 Pa, so the sort can change along the series. A product can fall back until its by-product leaves, or until a further step uses it up, which is assumed to take a second. An H atom that splits off an arriving molecule on a metal is assumed not to return. The layer is one packing in a small periodic cell, on an ideal slab, and a missing molecule repeats in every cell. A real layer has a range of gaps, and boundaries and dirt, and can spread aside to make room. A co-reactant can also change it, as by hydrolysing a silane's remaining ligands. So these numbers don't say whether a real film grows. No barrier in a layer has been checked against a measurement. Forty cases on layers were searched again, from another seed and with twice the effort. In r²SCAN+rVV10, 76 bound states moved by 0.06 eV on average (5% of the binding), and three were lower by 0.2 to 0.9 eV. 126 reactions' tops moved by 0.15 eV (13% of their mean distance from the gas's level): 12 were lower by 0.2 to 1.3 eV, and 14 higher by 0.2 to 1.0. So the fastest rate at 250 °C moved over a hundredfold on 17 of 75 faces. Both searches share their potentials and their rules for sites, and can miss the same path. These are calculated steps on ideal slabs, and no forecast of whether or where a film grows, even where the methods agree. A rule that we built on such steps called 22 of 50 published cases of selective deposition rightly (44%), where always saying “no selectivity” gets 25."], "members": [{"member": "Hf(NMe₂)₄ [tetrakis(dimethylamido)hafnium]", "r²SCAN+rVV10": -0.74, "rev-vdW-DF2": -0.59, "optB88-vdW": -0.87}, {"member": "HfCl₄ [hafnium tetrachloride]", "r²SCAN+rVV10": -0.51, "rev-vdW-DF2": -0.46, "optB88-vdW": -0.63}, {"member": "HfCp(NMe₂)₃ [(cyclopentadienyl)tris(dimethylamido)hafnium]", "r²SCAN+rVV10": -0.7, "rev-vdW-DF2": -0.6, "optB88-vdW": -0.86}, {"member": "Ru(EtCp)₂ [bis(ethylcyclopentadienyl)ruthenium]", "r²SCAN+rVV10": -0.75, "rev-vdW-DF2": -0.59, "optB88-vdW": -0.83}, {"member": "RuO₄ [ruthenium tetroxide]", "note": "It's held by a transfer of charge, with no bond, and so this depends on its coverage.", "r²SCAN+rVV10": -2.19, "rev-vdW-DF2": -1.89, "optB88-vdW": -2.1}]}, {"quantity": "the energy of the fastest reaction's top on the full layer, from the reactants, in eV", "methods_and_checks": ["Plane-wave PAW DFT on slabs in the DFT code. Learned potentials proposed the structures, r²SCAN+rVV10 converged them, and any other method is a single point on those. Energies have no zero-point terms. Each member has the fastest of its searched reactions, by transition-state theory at 250 °C and 10 Pa, so the sort can change along the series. A product can fall back until its by-product leaves, or until a further step uses it up, which is assumed to take a second. An H atom that splits off an arriving molecule on a metal is assumed not to return. The layer is one packing in a small periodic cell, on an ideal slab, and a missing molecule repeats in every cell. A real layer has a range of gaps, and boundaries and dirt, and can spread aside to make room. A co-reactant can also change it, as by hydrolysing a silane's remaining ligands. So these numbers don't say whether a real film grows. No barrier in a layer has been checked against a measurement. Forty cases on layers were searched again, from another seed and with twice the effort. In r²SCAN+rVV10, 76 bound states moved by 0.06 eV on average (5% of the binding), and three were lower by 0.2 to 0.9 eV. 126 reactions' tops moved by 0.15 eV (13% of their mean distance from the gas's level): 12 were lower by 0.2 to 1.3 eV, and 14 higher by 0.2 to 1.0. So the fastest rate at 250 °C moved over a hundredfold on 17 of 75 faces. Both searches share their potentials and their rules for sites, and can miss the same path. These are calculated steps on ideal slabs, and no forecast of whether or where a film grows, even where the methods agree. A rule that we built on such steps called 22 of 50 published cases of selective deposition rightly (44%), where always saying “no selectivity” gets 25."], "members": [{"member": "Hf(NMe₂)₄ [tetrakis(dimethylamido)hafnium]", "note": "Hf(NMe₂)₄ → C₈H₂₃HfN₄* + H*, by C–H scission. Its product has a HfC₈H₂₃N₄ with no bond to the face or the layer. Whether that would stay wasn't calculated.", "r²SCAN+rVV10": 2.26, "rev-vdW-DF2": 2.46, "optB88-vdW": 2.19}, {"member": "HfCl₄ [hafnium tetrachloride]", "note": "HfCl₄ → HfCl₃* + Cl*.", "r²SCAN+rVV10": 1.24, "rev-vdW-DF2": 1.52, "optB88-vdW": 1.41}, {"member": "HfCp(NMe₂)₃ [(cyclopentadienyl)tris(dimethylamido)hafnium]", "note": "HfCp(NMe₂)₃ → C₁₁H₂₂HfN₃* + H*, by C–H scission. Its top is a constrained structure, and no saddle.", "r²SCAN+rVV10": 2.98, "rev-vdW-DF2": 3.36, "optB88-vdW": 3.22}, {"member": "Ru(EtCp)₂ [bis(ethylcyclopentadienyl)ruthenium]", "note": "Ru(EtCp)₂ → C₁₄H₁₇Ru* + H*, by C–H scission.", "r²SCAN+rVV10": 2.22, "rev-vdW-DF2": 2.46, "optB88-vdW": 2.35}, {"member": "RuO₄ [ruthenium tetroxide]", "note": "RuO₄ → RuO₃* + O*. Its top is a constrained structure, and no saddle. Somewhere on its path inhibitors have moved across the face, with no barrier calculated for that.", "r²SCAN+rVV10": -2.52, "rev-vdW-DF2": -1.82, "optB88-vdW": -1.92}]}, {"quantity": "the whole precursor's adsorption energy on the layer with one molecule missing, in eV", "methods_and_checks": ["Plane-wave PAW DFT on slabs in the DFT code. Learned potentials proposed the structures, r²SCAN+rVV10 converged them, and any other method is a single point on those. Energies have no zero-point terms. Each member has the fastest of its searched reactions, by transition-state theory at 250 °C and 10 Pa, so the sort can change along the series. A product can fall back until its by-product leaves, or until a further step uses it up, which is assumed to take a second. An H atom that splits off an arriving molecule on a metal is assumed not to return. The layer is one packing in a small periodic cell, on an ideal slab, and a missing molecule repeats in every cell. A real layer has a range of gaps, and boundaries and dirt, and can spread aside to make room. A co-reactant can also change it, as by hydrolysing a silane's remaining ligands. So these numbers don't say whether a real film grows. No barrier in a layer has been checked against a measurement. Forty cases on layers were searched again, from another seed and with twice the effort. In r²SCAN+rVV10, 76 bound states moved by 0.06 eV on average (5% of the binding), and three were lower by 0.2 to 0.9 eV. 126 reactions' tops moved by 0.15 eV (13% of their mean distance from the gas's level): 12 were lower by 0.2 to 1.3 eV, and 14 higher by 0.2 to 1.0. So the fastest rate at 250 °C moved over a hundredfold on 17 of 75 faces. Both searches share their potentials and their rules for sites, and can miss the same path. These are calculated steps on ideal slabs, and no forecast of whether or where a film grows, even where the methods agree. A rule that we built on such steps called 22 of 50 published cases of selective deposition rightly (44%), where always saying “no selectivity” gets 25."], "members": [{"member": "Hf(NMe₂)₄ [tetrakis(dimethylamido)hafnium]", "r²SCAN+rVV10": -1.08, "rev-vdW-DF2": -0.85, "optB88-vdW": -1.22}, {"member": "HfCl₄ [hafnium tetrachloride]", "r²SCAN+rVV10": -1.59, "rev-vdW-DF2": -1.0, "optB88-vdW": -0.96}, {"member": "HfCp(NMe₂)₃ [(cyclopentadienyl)tris(dimethylamido)hafnium]", "r²SCAN+rVV10": -1.15, "rev-vdW-DF2": -0.95, "optB88-vdW": -1.31}, {"member": "Ru(EtCp)₂ [bis(ethylcyclopentadienyl)ruthenium]", "r²SCAN+rVV10": -1.02, "rev-vdW-DF2": -0.85, "optB88-vdW": -1.19}, {"member": "RuO₄ [ruthenium tetroxide]", "r²SCAN+rVV10": -4.93, "rev-vdW-DF2": -4.18, "optB88-vdW": -4.33}]}, {"quantity": "the energy of the fastest reaction's top on the layer with one molecule missing, from the reactants, in eV", "methods_and_checks": ["Plane-wave PAW DFT on slabs in the DFT code. Learned potentials proposed the structures, r²SCAN+rVV10 converged them, and any other method is a single point on those. Energies have no zero-point terms. Each member has the fastest of its searched reactions, by transition-state theory at 250 °C and 10 Pa, so the sort can change along the series. A product can fall back until its by-product leaves, or until a further step uses it up, which is assumed to take a second. An H atom that splits off an arriving molecule on a metal is assumed not to return. The layer is one packing in a small periodic cell, on an ideal slab, and a missing molecule repeats in every cell. A real layer has a range of gaps, and boundaries and dirt, and can spread aside to make room. A co-reactant can also change it, as by hydrolysing a silane's remaining ligands. So these numbers don't say whether a real film grows. No barrier in a layer has been checked against a measurement. Forty cases on layers were searched again, from another seed and with twice the effort. In r²SCAN+rVV10, 76 bound states moved by 0.06 eV on average (5% of the binding), and three were lower by 0.2 to 0.9 eV. 126 reactions' tops moved by 0.15 eV (13% of their mean distance from the gas's level): 12 were lower by 0.2 to 1.3 eV, and 14 higher by 0.2 to 1.0. So the fastest rate at 250 °C moved over a hundredfold on 17 of 75 faces. Both searches share their potentials and their rules for sites, and can miss the same path. These are calculated steps on ideal slabs, and no forecast of whether or where a film grows, even where the methods agree. A rule that we built on such steps called 22 of 50 published cases of selective deposition rightly (44%), where always saying “no selectivity” gets 25."], "members": [{"member": "Hf(NMe₂)₄ [tetrakis(dimethylamido)hafnium]", "note": "Hf(NMe₂)₄ → C₈H₂₃HfN₄* + H*, by C–H scission.", "r²SCAN+rVV10": 0.22, "rev-vdW-DF2": 0.53, "optB88-vdW": 0.26}, {"member": "HfCl₄ [hafnium tetrachloride]", "note": "No attack on the inhibitor was searched, since none of the usual sorts suits it and this precursor. The products of scission of its Hf–Cl bond didn't keep their bonds as DFT relaxed them."}, {"member": "HfCp(NMe₂)₃ [(cyclopentadienyl)tris(dimethylamido)hafnium]", "note": "HfCp(NMe₂)₃ → C₁₁H₂₂HfN₃* + H*, by C–H scission. Its product has a HfC₁₁H₂₂N₃ with no bond to the face or the layer. Whether that would stay wasn't calculated.", "r²SCAN+rVV10": 0.41, "rev-vdW-DF2": 0.63, "optB88-vdW": 0.33}, {"member": "Ru(EtCp)₂ [bis(ethylcyclopentadienyl)ruthenium]", "note": "Ru(EtCp)₂ → C₁₄H₁₇Ru* + H*, by C–H scission.", "r²SCAN+rVV10": 0.04, "rev-vdW-DF2": 0.41, "optB88-vdW": 0.19}, {"member": "RuO₄ [ruthenium tetroxide]", "note": "RuO₄ → its products* (Ru–O parted). It's taken to have no barrier, which DFT didn't test."}]}]}